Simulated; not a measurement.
{"reaction": "GaH2F + SiH4 → GaH3 + SiH3F", "what": "Exchange of ligands in the gas: F on Ga changes places with H on the Si of SiH4.", "about": "One reaction of two uncharged molecules in the gas. The first is a precursor for atomic layer or chemical vapour deposition, a fragment of one or the product of its earlier exchanges, and the other a co-reactant, etchant, by-product or radical that it may meet. Such reactions run where doses overlap, and are only analogues of those on a surface. The reaction was listed by rule, so the same pair may react faster in another way, and its molecules may never have been made. Each is taken as a monomer, though some, such as BH3 and many of Al's, dimerise. Formulas show which atoms are joined, and no multiple bonds.", "method": {"program": "PySCF 2.15.1, in Gaussian basis sets with density fitting. Elements beyond Kr have scalar-relativistic core potentials, and lighter ones no relativity.", "search": "The learned potential OrbMol-v2 searched each molecule's shapes, conformers and spins. It sought the path from random guesses with the bonds half made, and by drawing the free molecules together, and followed each saddle down on both sides. Isomers of one complex are taken to interconvert freely.", "structures": "The lowest few forms of each molecule and the lowest path's saddles were relaxed in ωB97X-D3(BJ), in def2-TZVP with def2-SVP on C and H. So were that path's intermediates, and the reactants' complex and the deepest one where the potential binds them by over 34 kJ/mol, in one whole spin. That functional also gave the harmonic vibrations (by finite differences), the dipoles, the Mayer bond orders and the Hirshfeld charges, whose free atoms are spherical, spin-restricted Hartree–Fock ones.", "energies": "Single points on those structures in def2-TZVPD, with no counterpoise correction. ωB97M-V is the main method, and each molecule has the spin that is lowest in it. Open shells are unrestricted, and so is a singlet saddle, pair's complex or molecule with a partly filled d shell, where ωB97X-D3(BJ) finds that lower. Those states were tested for stability only in that functional, from which the others start. The d⁰ molecules of Cr, Ru and Os were tested too, unless a doubt says otherwise, but are taken as open shells only where all four functionals prefer that by 8 kJ/mol or more, since exact exchange favours it. Other singlet molecules are restricted and untested. r²SCAN has no exact exchange, and usually puts barriers too low. Spin–orbit coupling is left out, but for the levels of free O, OH and halogen atoms, which are from separate first-order PBE0 runs in our DFT code.", "CCSD(T)": "On restricted Hartree–Fock orbitals with a frozen core, in def2-TZVPP, plus MP2's change on going to def2-QZVPP. It isn't extrapolated to a complete basis. Transition metals' outer s and p shells, and the d shells of Ga to Br and In to I, are correlated in these valence bases with no counterpoise correction, which overbinds their saddles and complexes (by up to 26 kJ/mol, or 39%, in a few tests in MP2).", "thermal_terms": "Ideal gases at 1 bar, of rigid rotors with unscaled harmonic vibrations, each in one conformer. The entropy of modes under about 100 cm⁻¹ is damped by Grimme's formula. All the methods share these terms.", "rates": "Transition-state theory from the free reactants over each saddle, with Eckart's tunnelling. That is in series with their meeting, as hard spheres 5 Å across, and with the products' parting, by detailed balance with such a meeting (or for a single product, with its falling apart at kT/h). They're forward rates, in the limit of high pressure, with any complex in a steady state. An error of 10 kJ/mol changes one eightfold at 300 °C. The shared entropies' error can be tenfold too, and isn't in the spread."}, "known_errors": ["Against measurements on small molecules, ωB97M-V missed three of our five marks. Its reaction enthalpies are off by 7 kJ/mol on average (8%) in 27 cases with no transition metal, which passed, and by 20 (24%) in 14 with one, which missed. Its 16 rates of abstraction are off threefold on average, which passed. Its 12 other rates are off twentyfold, and their changes between like cases by 106%, which missed. The worst are its only two of transition metals: Ti(NMe2)4 with NH3 is ten million times too slow, for no known reason, and Fe(CO)4 with H2, which changes spin, 20,000 times too fast. Its 20 activation energies are off by 7 kJ/mol (42%), which missed. In that order CCSD(T), which lacks that Ti case, is off by 6%, 16%, elevenfold, eightfold and 21%. Four more cases have no calculated rate. Nearly all the rates are of silanes and germanes, and none is of Mo, W, Ru, Rh or Ir, nor of an exchange between centres, a silylation, an addition to an oxo or a transfer of O.", "In 47 random cases with a rate, most of them small, a separate search from other random starts gave one over ten times higher in 1 (2%), by 300,000 times, and over ten times lower in 2.", "DFT refines only the potential's lowest saddle for a stage, unless that fails. "], "molecules": {"GaH2F": {"spin": "singlet", "reacting_bonds": ["Ga–F 1.76 Å, order 0.95"], "charges_e": ["Ga +0.54"], "dipole_D": 2.26, "symmetry_number": 2}, "SiH4": {"spin": "singlet", "reacting_bonds": ["Si–H 1.48 Å, order 0.96"], "charges_e": ["Si +0.29"], "dipole_D": 0.0, "symmetry_number": 12}, "GaH3": {"spin": "singlet", "reacting_bonds": ["Ga–H 1.57 Å, order 0.96"], "charges_e": ["Ga +0.40"], "dipole_D": 0.0, "symmetry_number": 6}, "SiH3F": {"spin": "singlet", "reacting_bonds": ["Si–F 1.61 Å, order 1.06"], "charges_e": ["Si +0.43"], "dipole_D": 1.32, "symmetry_number": 3}}, "reaction_enthalpy_at_298_K_kJ_mol": {"ωB97M-V": -23.3, "PW6B95-D3(BJ)": -19.8, "PBE0-D3(BJ)": -19.1, "r²SCAN-D4": -18.7, "CCSD(T)": -24.7, "range": "6.0 kJ/mol, 28% of their mean size", "signs": "agree"}, "of_which_zero_point_kJ_mol": -0.6, "reaction_entropy_at_298_K_J_mol_K": -0.9, "ωB97M-V_reaction_free_energy_at_1_bar_kJ_mol": {"100 °C": -22.9, "200 °C": -22.8, "300 °C": -22.6, "400 °C": -22.4}, "paths": [{"whole_spin": "singlet", "tries": 192, "path": "The lowest found. A lower one may exist.", "stages": [{"saddle_between": "the reactants' complex and the products' complex, by descents in DFT", "imaginary_mode_cm-1": "310i", "enthalpy_over_the_free_reactants_at_298_K_kJ_mol": {"ωB97M-V": 20.2, "PW6B95-D3(BJ)": 16.6, "PBE0-D3(BJ)": 15.8, "r²SCAN-D4": 11.1, "CCSD(T)": 21.3, "range": "10.2 kJ/mol, 60% of their mean size", "signs": "agree"}, "of_which_zero_point_kJ_mol": 9.3, "entropy_at_298_K_J_mol_K": -136.7, "parting": ["Ga–F 1.97 Å, order 0.43", "Si–H 1.72 Å, order 0.48"], "forming": ["Ga–H 1.70 Å, order 0.47", "Si–F 1.84 Å, order 0.58"], "other_bonds_between_the_two": ["Ga–Si 2.81 Å, order 0.20"], "charge_on_the_first_reactants_atoms_e": 0.01, "structure_Å": "Ga 0.00 0.00 0.00; F -0.34 0.33 1.91; H -0.53 -1.42 -0.33; H -0.16 1.34 -0.76; Si 1.44 0.35 2.39; H 0.97 -0.18 3.70; H 1.53 -0.11 0.74; H 1.60 1.81 2.31; H 2.82 -0.23 2.34"}]}], "rates": {"°C": [100, 200, 300, 400], "log10_rate_constant_cm3_per_molecule_and_s": {"ωB97M-V": [-16.4, -15.6, -15.0, -14.6], "PW6B95-D3(BJ)": [-15.8, -15.2, -14.7, -14.3], "PBE0-D3(BJ)": [-15.7, -15.1, -14.6, -14.3], "r²SCAN-D4": [-15.1, -14.6, -14.2, -13.9], "CCSD(T)": [-16.5, -15.7, -15.1, -14.7], "range": [1.4, 1.1, 0.9, 0.8]}, "ωB97M-V_log10_chance_per_collision": [-7.0, -6.3, -5.8, -5.4], "ωB97M-V_limited_at_300_°C_by": "a saddle", "ωB97M-V_tunnelling_factor_at_the_highest_saddle": [1.1, 1.0, 1.0, 1.0]}, "run_times": ["search over shapes, conformers and spins, with the learned potential OrbMol-v2, 4 runs (4 to 5 atoms): 11 to 15 s each on 4 vCPUs (AMD EPYC, Intel Xeon).", "ωB97X-D3(BJ) relaxations and vibrations, and single points in four functionals, in PySCF, 4 runs (4 to 5 atoms): 20 to 42 s each on 4 vCPUs (AMD EPYC, Intel Xeon).", "search for a reaction's path, with the learned potential OrbMol-v2, 2 runs (9 atoms): 150 to 213 s each on 16 vCPUs (AMD EPYC).", "ωB97X-D3(BJ) saddle search and vibrations, and single points in four functionals, in PySCF (9 atoms): 438 s on 4 vCPUs (AMD EPYC).", "CCSD(T) in a triple-zeta basis, and MP2 in that and a quadruple-zeta one, in PySCF (9 atoms): 205 s on 8 vCPUs (AMD EPYC).", "CCSD(T) in a triple-zeta basis, and MP2 in that and a quadruple-zeta one, in PySCF, 4 runs (4 to 5 atoms): 18 to 51 s each on 4 vCPUs (AMD EPYC, Intel Xeon)."]}